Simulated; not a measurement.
{"property": "nucleation of a metal on a surface: a small cluster, flat against heaped", "metal": "Co", "atoms": 5, "substrate": "monolayer WSe₂", "series": ["Co clusters on monolayer WSe₂, by the number of atoms", "Clusters of 5 atoms on monolayer WSe₂, by the metal", "Clusters of 5 Co atoms, by the substrate"], "slab": "It's one free-standing layer. Its cell has 48 atoms.", "method": "Plane-wave PAW DFT, with a dipole correction, a 2×2 k-mesh and 0.03 eV of Gaussian smearing, from which the energies are extrapolated to none. r²SCAN+rVV10 (cutoff 510 eV) chose the structures. PBEsol (420 eV) and rev-vdW-DF2 (420 eV) relaxed those again wherever they give a value, with no wider search. Each of these has its own lattice constant. In the DFT code each final energy had a search for lower electronic states with collinear spins, which doesn't try every magnetic order. There is no spin–orbit, zero-point or thermal term, and no vibrations were calculated. The free atom is in each method's lowest state, which needn't be the real atom's.", "search": "The learned potentials PET-MAD-S v1.6.0 and PET-OMat-S v1.0.0 (with D3) and a third one relaxed 470 random, grown and altered starts, and any that split or came within 4.3 Å of its periodic image was dropped. r²SCAN+rVV10 at 450 eV on a 1×1 k-mesh shifted off Γ began to relax 24 of their low structures, and went on with 9, of which 5 had the full settings. A potential also chose some of the relaxations' steps, but every structure here ends on DFT's own forces (at most 0.06 eV/Å, or 0.08 in the other relaxed methods).", "definitions": "A cluster is heaped if an atom sits on top of others, or stands over 1.2 Å above one and clearly further from the slab, so an upright one counts. Any other is called flat, and can be tilted, puckered or even three-dimensional. Either may be a saddle. One under which a bond of the slab has parted counts apart, as reacted. Reactions, alloying and defects weren't searched for. But for their difference, the energies are of the lower of flat and heaped, and a positive binding is a gain.", "known_errors": "This method missed our own marks against measurements. In r²SCAN+rVV10, dimers' binding on metals had a median error of 47% (0.09 eV; always guessing the measured median gives 34%), too strong in 6 of 14, with the right sign in 10 of 11 changes over 0.1 eV. Lone atoms' binding, nearly all on metals, had a median error of 26% (0.53 eV; always guessing the measured median gives 15%), too strong in 21 of 26, with the right sign in 48 of 62 changes over 0.1 eV. Whether the flat cluster of six is the lower gave the observed wetting in 50 of 59 pairs, and wrongly said 'wets' in 9 and 'does not wet' in 0, while guessing that metals alone are wetted gets 50. No nitride, silica or passivated face was among these. A search of twice the effort from another seed, on 25 random pairs of this sort, ended over 0.1 eV lower for 8 of 129 structures and as much higher for 1 (by at most 1.2 eV, or 11% of that one's binding against free atoms). It found 6 forms that the first hadn't, and missed 3. With a denser mesh (and a metal one layer thicker) or a wider sheet, the binding per atom of 12 clusters of four against free atoms moved by at most 0.09 eV (2%). Heaped less flat moved by at most 0.11 eV (10% of its mean size), but for one case whose new search missed the lowest heap, by 2.0 eV.", "doubts": ["Some of these results are doubtful; see the notes after them."], "energies_eV": {"heaped less flat, for the whole cluster (positive if flat is lower)": {"r²SCAN+rVV10": -0.4, "PBEsol": -1.07, "rev-vdW-DF2": -0.88}, "binding per atom, against lone adatoms": {"r²SCAN+rVV10": 0.89, "PBEsol": 0.73, "rev-vdW-DF2": 0.84}, "binding of the last atom, against a lone adatom": {"r²SCAN+rVV10": 1.4, "PBEsol": 0.8, "rev-vdW-DF2": 1.18}, "energy per atom over the bulk metal": {"r²SCAN+rVV10": 2.3, "PBEsol": 2.39, "rev-vdW-DF2": 2.25}, "binding per atom, against free atoms": {"r²SCAN+rVV10": 2.6, "PBEsol": 3.43, "rev-vdW-DF2": 2.92}, "binding against two clusters, of 3 and 2 atoms": {"r²SCAN+rVV10": 1.69, "PBEsol": 1.49, "rev-vdW-DF2": 1.6}}, "agreement_on_the_sign": {"heaped less flat, for the whole cluster (positive if flat is lower)": "all 3 methods agree", "binding per atom, against lone adatoms": "all 3 methods agree"}, "reacted_over_the_lowest_intact_in_r²SCAN+rVV10_eV": -2.63, "structures_in_r²SCAN+rVV10": {"surface_cell_ang": [[13.2, 0.0], [6.6, 11.43]], "flat": {"shape": "planar", "raised_atoms": 0, "distances_between_neighbours_ang": [2.31, 2.31, 2.32, 2.32, 2.39, 2.39, 2.43], "each_atom's_nearest_in_the_slab_ang": ["Se 2.39", "Se 2.50", "Se 2.39", "Se 2.42", "Se 2.42"], "heights_over_the_clean_slab's_highest_atom_but_H_ang": [2.31, 2.47, 2.32, 2.16, 2.16], "largest_move_of_a_slab_atom_but_H_ang": 0.03, "bader_charge_e": 0.61, "atoms'_Hirshfeld_moments_muB": [2.2, 2.2, 2.2, 2.1, 2.1], "moment_of_the_cell_muB": 11.0, "highest_filled_and_lowest_empty_level_on_the_mesh_from_the_vacuum_eV": [-4.23, -3.64], "binding_within_the_cluster_lifted_off_and_frozen_eV": 9.69, "binding_of_that_frozen_cluster_to_the_slab_eV": 2.9, "distance_to_its_periodic_image_ang": 8.5, "atoms_from_its_middle_ang": ["Co 1.22 -1.20 0.03", "Co 0.00 0.78 0.19", "Co -1.22 -1.20 0.03", "Co -2.37 0.81 -0.12", "Co 2.37 0.80 -0.12"], "nearest_slab_atoms_ang": ["Se 1.65 -1.59 -2.28", "Se -1.65 -1.59 -2.28", "Se -3.30 1.28 -2.31", "Se 3.30 1.28 -2.31", "Se 0.00 1.26 -2.26"]}, "heaped": {"shape": "three-dimensional", "raised_atoms": 2, "distances_between_neighbours_ang": [2.24, 2.25, 2.26, 2.28, 2.31, 2.38, 2.43, 2.45, 2.54], "each_atom's_nearest_in_the_slab_ang": ["Se 2.50, Se 2.77", "Se 2.23, Se 2.26, Se 2.29", "Se 3.77", "Se 2.36", "Se 4.14"], "heights_over_the_clean_slab's_highest_atom_but_H_ang": [2.04, 1.1, 3.39, 2.34, 3.91], "largest_move_of_a_slab_atom_but_H_ang": 0.13, "bader_charge_e": 0.53, "atoms'_Hirshfeld_moments_muB": [1.9, 0.8, 2.3, 1.9, 2.4], "moment_of_the_cell_muB": 9.0, "highest_filled_and_lowest_empty_level_on_the_mesh_from_the_vacuum_eV": [-4.11, -3.42], "binding_within_the_cluster_lifted_off_and_frozen_eV": 10.4, "binding_of_that_frozen_cluster_to_the_slab_eV": 2.58, "distance_to_its_periodic_image_ang": 10.7, "atoms_from_its_middle_ang": ["Co 0.76 0.97 -0.51", "Co 0.44 -1.27 -1.46", "Co 0.51 -0.98 0.83", "Co -1.26 -0.04 -0.22", "Co -0.45 1.32 1.36"], "nearest_slab_atoms_ang": ["Se 2.17 -0.35 -2.50", "Se -1.33 -0.39 -2.55", "Se 0.44 -3.32 -2.49", "Se 0.45 2.39 -2.54", "W 0.46 -1.38 -4.19"]}, "reacted": {"shape": "three-dimensional", "distances_between_neighbours_ang": [2.25, 2.26, 2.28, 2.3, 2.31, 2.39, 2.55, 2.81], "each_atom's_nearest_in_the_slab_ang": ["W 2.43, W 2.49, W 2.51", "Se 2.38, Se 2.39, Se 2.45", "Se 2.38, Se 2.39, Se 2.43", "Se 2.36, Se 2.41", "Se 2.35, Se 2.38"], "heights_over_the_clean_slab's_highest_atom_but_H_ang": [-0.17, 1.28, 1.22, 1.73, 1.66], "slab_bonds_parted": {"Se–W": 3}, "largest_move_of_a_slab_atom_but_H_ang": 3.07, "bader_charge_e": 1.19, "atoms'_Hirshfeld_moments_muB": [1.1, 1.6, 1.7, 1.7, 1.7], "moment_of_the_cell_muB": 7.0, "highest_filled_and_lowest_empty_level_on_the_mesh_from_the_vacuum_eV": [-4.33, -3.86], "distance_to_its_periodic_image_ang": 10.0, "atoms_from_its_middle_ang": ["Co -0.06 -0.03 -1.31", "Co -1.70 -0.67 0.13", "Co -0.25 1.74 0.08", "Co 1.58 0.45 0.59", "Co 0.43 -1.49 0.52"], "nearest_slab_atoms_ang": ["Se 1.39 -2.67 -1.27", "Se 3.01 0.12 -1.26", "Se -0.42 0.24 1.92", "Se -1.89 2.95 -1.18", "Se -3.53 0.13 -1.17", "Se 1.43 2.95 -1.19", "W 1.47 -0.84 -3.03", "Se -1.88 -2.73 -1.19", "W -1.83 -0.81 -2.88", "W -0.21 1.93 -2.88", "Se -0.23 0.11 -4.62"]}}, "lone_adatom": {"binding_against_the_free_atom_eV": {"r²SCAN+rVV10": 1.71, "PBEsol": 2.7, "rev-vdW-DF2": 2.08}, "in_r²SCAN+rVV10": {"each_atom's_nearest_in_the_slab_ang": ["Se 2.20, Se 2.21, Se 2.26"], "heights_over_the_clean_slab's_highest_atom_but_H_ang": [0.97], "largest_move_of_a_slab_atom_but_H_ang": 0.16, "bader_charge_e": 0.34, "atoms'_Hirshfeld_moments_muB": [1.2], "moment_of_the_cell_muB": 1.0, "highest_filled_and_lowest_empty_level_on_the_mesh_from_the_vacuum_eV": [-4.32, -3.61]}}, "free_atom's_unpaired_electrons": {"r²SCAN+rVV10": 3.0, "PBEsol": 3.0, "rev-vdW-DF2": 3.0, "HSE06+D3(BJ)": 3.0}, "bulk_metal_cohesive_energy_eV": {"r²SCAN+rVV10": 4.89, "PBEsol": 5.82, "rev-vdW-DF2": 5.17}, "fcc_Co_over_the_hcp_that_is_the_reference_eV": {"r²SCAN+rVV10": -0.04, "PBEsol": 0.02, "rev-vdW-DF2": 0.02}, "clean_slab_in_r²SCAN+rVV10": {"band_edges_from_the_vacuum_on_a_3x3_mesh_through_Gamma_eV": [-5.35, -3.64]}, "other_runs": "Those of the lone adatom, the clean slab and the other references are in this pair's record of two atoms, and each smaller cluster's in its own.", "notes_on_the_results": {"doubts": ["With 2, 3, 4 and 5 Co a reacted structure lies lower in r²SCAN+rVV10, so the intact ones that the energies use are only metastable.", "The program questioned the state or energy of the flat cluster of 4 in HSE06+D3(BJ) (dispersion_reference_change)."]}, "run_times": ["relaxations with a learned potential, and not DFT, 5 runs (53 atoms): 1 to 17 s each on one shared H100.", "search for a cluster's structures on the learned potential PET-MAD-S v1.6.0 (53 atoms): 249 s on 8 vCPUs (AMD EPYC).", "search for a cluster's structures on the learned potential PET-OMat-S v1.0.0 (53 atoms): 318 s on 8 vCPUs (AMD EPYC).", "r²SCAN+rVV10 points of a first look at a cluster, in the DFT code, 13 runs (53 atoms): 180 to 428 s each on 8 vCPUs (AMD EPYC).", "r²SCAN+rVV10 points of a first look at a cluster (first steps chosen on PET-MAD-S v1.6.0, corrected to them), in the DFT code, 4 runs (53 atoms): 216 to 263 s each on 8 vCPUs (AMD EPYC).", "r²SCAN+rVV10 points of a first look at a cluster (first steps chosen on PET-OMat-S v1.0.0, corrected to them), in the DFT code, 7 runs (53 atoms): 202 to 301 s each on 8 vCPUs (AMD EPYC).", "r²SCAN+rVV10 points that relax a cluster, in the DFT code, 6 runs (53 atoms): 379 to 632 s each on 8 vCPUs (AMD EPYC).", "r²SCAN+rVV10 points that relax a cluster (first steps chosen on PET-OMat-S v1.0.0, corrected to them), in the DFT code, 3 runs (53 atoms): 257 to 377 s each on 8 vCPUs (AMD EPYC).", "r²SCAN+rVV10 points that relax a cluster, with the search for lower states, in the DFT code, 4 runs (53 atoms): 1,930 to 3,248 s each on 16 vCPUs (AMD EPYC).", "r²SCAN+rVV10 points that relax a cluster, with the search for lower states (first steps chosen on PET-OMat-S v1.0.0, corrected to them), in the DFT code (53 atoms): 1,508 s on 16 vCPUs (AMD EPYC).", "PBEsol points that relax a cluster, with the search for lower states, in the DFT code, 2 runs (53 atoms): 766 to 779 s each on 16 vCPUs (AMD EPYC).", "rev-vdW-DF2 points that relax a cluster, with the search for lower states, in the DFT code, 2 runs (53 atoms): 614 to 681 s each on 16 vCPUs (AMD EPYC).", "r²SCAN+rVV10 single points of a cluster lifted off its slab, with the search for lower states, in the DFT code, 2 runs (5 atoms): 578 to 612 s each on 8 vCPUs (AMD EPYC, Intel Xeon)."]}